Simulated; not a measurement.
{"formula": "Fr3Ag2F6", "space_group": "I4/mmm", "property": "magnetic ground state among collinear orders", "method": {"name": "r²SCAN", "program": "dft", "known_error": "On oxides and halides that come out as metals without a U in our tests, it told rightly whether a magnet has a net moment or is an antiferromagnet in 25 of 44, and gave moments to 32 of 38 that have no magnetic order."}, "notes": ["The moments are spins alone, and a site's is that within a sphere whose radius is about 0.4 of its atom's shortest bond.", "A label such as F2 counts that element's sites, in the structure's order.", "The values with spin–orbit coupling rest on a further run, with no atom moved and the spins started along c. All the others leave it out.", "Nearly all the compounds of Fr from which the hull is built are copies of like elements' compounds, so a missing competing phase is likelier than usual.", "Without a U, r²SCAN can turn an insulating oxide or halide with moments into a metal.", "r²SCAN can give a metal moments that are too large, or that the real one lacks, and can choose the wrong order."], "caution": "Some of these results are doubtful; see the notes after them.", "values": {"magnetic_order": "antiferromagnetic", "kind_of_order_is_decided_in_this_method": false, "net_moment_μB_per_formula_unit": 0.0, "site_moments_μB": {"Ag": [0.14, -0.14], "F2": [0.05, -0.05, 0.0]}, "with_spin_orbit": {"sizes_of_spin_moments_μB": {"Ag": 0.17}}, "without_it_on_the_same_k_points": {"sizes_of_spin_moments_μB": {"Ag": 0.17}}, "list_of_orders": [{"order": "the ground state's order (spins opposed in half of the Ag–Ag pairs at 4.41 Å and all at 4.82 Å)", "energy_meV_per_magnetic_atom": -2.6}, {"order": "spins opposed in half of the Ag–Ag pairs at 4.41 Å and none at 4.82 Å", "energy_meV_per_magnetic_atom": -2.6}, {"order": "parallel spins", "energy_meV_per_magnetic_atom": 0}, {"order": "no moments", "energy_meV_per_magnetic_atom": 4.7}]}, "structure": {"cell": {"a": 4.41, "c": 24.899}, "sites": [["Fr", "2a", 0, 0, 0], ["Fr", "4e", 0, 0, 0.1861], ["Ag", "4e", 0, 0, 0.4032], ["F", "4e", 0, 0, 0.3087], ["F", "8g", 0, 0.5, 0.0869]], "relaxed_in": "r²SCAN", "starting_structure": "a guess, made by putting other elements into another crystal's structure, with its cell estimated from like compounds, by learned potentials and a fit to DFT's volumes"}, "ground_state": {"method": "r²SCAN", "program": "dft", "energy_above_hull_meV_per_atom": 23}, "notes_on_the_results": {"notes": ["By their coarse meshes of k-points, the list's energies can be several meV off.", "The magnetic order is undecided, since the lowest states are too close to rank with confidence. The values are for one of them. Spins are opposed in half of the Ag–Ag pairs at 4.41 Å and in all at 4.82 Å. The pairs that F bridges at over 140° are Ag–F–Ag at 4.41 Å (167°), half opposed.", "This is the lowest state found from nine collinear starts. The list's distances and energies, per Ag, are from rougher runs with fewer k-points, on the structure relaxed from parallel spins. With the full k-points, and relaxed only where that promised a gain, this state lies 1.2 meV per Ag below the state without moments. Relaxing this order promised next to no gain, so its structure is the one to which the parallel start relaxed."]}}